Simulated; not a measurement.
{"formula": "Cs2TiTe2S", "space_group": "C2/m", "property": "Bader charges", "method": {"name": "r²SCAN+rVV10, with Bader's analysis of the density", "program": "our DFT code", "known_error": "In our tests on over 100 crystals, our DFT code's and VASP's mean charges of an element differed by 0.01 e in the median, and by about 0.3 e at most, in perchlorates, where our DFT code's match a calculation with all the electrons."}, "notes": ["A Bader charge is not an oxidation state: in a salt it's usually smaller, and in an alloy it also counts how the atoms share the space.", "Our own script averages the atoms' charges, and gives any maximum of the density on a bond between two like atoms of a non-metal or metalloid to those atoms.", "The values leave out spin–orbit coupling.", "The remaining notes are on the crystal's structure and ground state.", "Without spin–orbit coupling, a narrow gap in r²SCAN+rVV10 of a compound of Sb, Te, Hg or Tl can be too wide as well as too narrow.", "With spin–orbit coupling a gap in r²SCAN+rVV10 is usually too narrow, so it needn't be nearer the real one than the gap without."], "values": {"mean_charges_e": {"Cs": 0.79, "Ti": 1.62, "Te": -1.04, "S": -1.13}, "mean_basin_volumes_Å3": {"Cs": 41.9, "Ti": 11.7, "Te": 59.1, "S": 39.2}}, "structure": {"cell": {"a": 15.128, "b": 7.638, "c": 10.854, "beta": 125.99}, "sites": [["Cs", "4i", 0.082, 0, 0.337], ["Cs", "4i", 0.2906, 0, 0.1736], ["Ti", "4i", 0.3944, 0, 0.8321], ["Te", "4i", 0.1994, 0, 0.7581], ["Te", "4i", 0.3955, 0, 0.5979], ["S", "4g", 0, 0.2749, 0]], "relaxed_in": "r²SCAN+rVV10", "starting_structure": "a guess, made by putting other elements into another crystal's structure, and relaxing or resizing it with learned potentials"}, "ground_state": {"method": "r²SCAN+rVV10", "program": "our DFT code", "energy_above_hull_meV_per_atom": 40, "magnetic_order": "none"}, "run_times": {"this_property": ["Our DFT code, r²SCAN+rVV10 single point with Bader charges (12 atoms, 96 k-points): 27 s on 16 vCPUs (Intel Xeon)."]}}